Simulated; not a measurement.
{"formula": "TcOF3", "space_group": "P2_12_12_1", "property": "a calculation that gave no result", "of": {"calculation": "a fit to the energies of spin orders", "settings": {"transition": "Néel"}}, "method": {"name": "a fit to the energies of spin orders, for the crystal as relaxed in r²SCAN", "program": "The DFT code for the ground state"}, "notes": ["The remaining notes are on the crystal's structure and ground state.", "r²SCAN can choose the wrong magnetic order, or give one to a crystal that really has none."], "caution": "The crystal's structure or ground state is in some doubt; see the notes after the results.", "structure": {"cell": {"a": 4.946, "b": 5.453, "c": 9.032}, "sites": [["Tc", "4a", 0.1468, 0.1244, 0.1427], ["O", "4a", 0.0111, 0.3861, 0.2469], ["F", "4a", 0.0307, 0.8796, 0.7445], ["F", "4a", 0.177, 0.6385, 0.4981], ["F", "4a", 0.2154, 0.1057, 0.5121]], "relaxed_in": "r²SCAN", "starting_structure": "a guess, made by putting other elements into another crystal's structure, and relaxing or resizing it with learned potentials"}, "ground_state": {"method": "r²SCAN", "program": "dft", "energy_above_hull_meV_per_atom": 10, "magnetic_order": "antiferromagnetic"}, "notes_on_the_results": {"notes": ["Like atoms have unlike moments in this crystal, so its orders don't differ by their spins' directions alone.", "The remaining notes are on the crystal's structure and ground state.", "In its magnetic order, a distortion strains the crystal by up to 0.3% and shifts atoms by up to 0.03 Å, which is averaged out in the structure that is given.", "Without a U, the gap in r²SCAN of a compound with moments on an open d shell can be several times too narrow."]}}